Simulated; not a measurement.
{"series": "Adsorption of oxidants on bare GaN(10-10)", "what_changes": "the oxidant", "about": "These values are gathered from the members' own records, and the series may have further members that aren't given here. A pair of members is compared in the methods that have both. The methods disagree on it if two put it in opposite orders, each by more than any stated margin, and it's otherwise too close to tell if one is within that margin. Signs are counted likewise. A percentage is null where the mean size is within the margin. Agreement between methods doesn't show that they're right.", "quantities": [{"quantity": "adsorption energy, in eV", "methods_and_checks": ["Plane-wave PAW DFT, with one adsorbate in a periodic slab's cell. A learned potential proposed the poses, r²SCAN+rVV10 relaxed the best, and the other functionals took its lowest structure, which they relaxed again on metals and left as it was elsewhere, so another form may be lower in them. Each value is for the lowest structure found in which the adsorbate stays whole, counted from the clean slab and the free adsorbate, and is negative for binding. A member that reacted in every start, or in effect in its lowest structure, is missing. Reactions weren't searched for and no barrier was calculated, so a member with no remark on a lower product may be only metastable too. Members can also differ in their cell, as each one's coverage shows, and unlike surfaces in their slab's thickness and in how fully they're ended."], "members": [{"member": "H2O2", "note": "1.0 per nm²; O bonded to the surface's Ga at 2.05 Å, hydrogen-bonded; the search also met a lower product of a reaction, at -2.97 eV in r²SCAN+rVV10; its class is unchecked against measurements", "r²SCAN+rVV10": -1.44, "rev-vdW-DF2": -1.26, "RPBE-D3": -1.13, "HSE06-D3": -1.33, "ωB97M-V": -1.35}, {"member": "O2", "note": "1.0 per nm²; O bonded to the surface's Ga at 1.86 Å; its class is unchecked against measurements", "r²SCAN+rVV10": -0.68, "rev-vdW-DF2": -0.75, "RPBE-D3": -0.44, "HSE06-D3": -0.65, "ωB97M-V": -0.84}, {"member": "O3", "note": "1.0 per nm²; O bonded to the surface's Ga at 1.85 Å; the search also met a lower product of a reaction, at -3.20 eV in r²SCAN+rVV10; its class is unchecked against measurements", "r²SCAN+rVV10": -2.69, "rev-vdW-DF2": -2.35, "RPBE-D3": -2.04, "HSE06-D3": -2.7, "ωB97M-V": -2.93}, {"member": "N2O", "note": "1.0 per nm²; O bonded to the surface's Ga at 1.87 Å; its class is unchecked against measurements", "r²SCAN+rVV10": -1.14, "rev-vdW-DF2": -0.99, "RPBE-D3": -0.73, "HSE06-D3": -1.21, "ωB97M-V": -1.3}, {"member": "CO2", "note": "1.0 per nm²; C bonded to the surface's N at 1.39 Å; its class is unchecked against measurements", "r²SCAN+rVV10": -1.82, "rev-vdW-DF2": -1.59, "RPBE-D3": -1.29, "HSE06-D3": -1.84, "ωB97M-V": -1.89}], "agreement": {"margin": 0.05, "all methods": {"on_each_member's_sign": {"agree": 5, "disagree": 0}, "on_each_pair's_order": {"agree": 9, "disagree": 0, "too_close_to_tell": 1}}, "rev-vdW-DF2 against r²SCAN+rVV10": {"on_each_member's_sign": {"agree": 5, "disagree": 0}, "on_each_pair's_order": {"agree": 10, "disagree": 0}, "mean_difference": 0.166, "mean_absolute_difference_as_percent_of_the_mean_size": 12.5, "mean_absolute_difference_in_changes_between_members_as_percent_of_their_mean_size": 19.1}, "RPBE-D3 against r²SCAN+rVV10": {"on_each_member's_sign": {"agree": 5, "disagree": 0}, "on_each_pair's_order": {"agree": 10, "disagree": 0}, "mean_difference": 0.428, "mean_absolute_difference_as_percent_of_the_mean_size": 27.5, "mean_absolute_difference_in_changes_between_members_as_percent_of_their_mean_size": 22.1}, "HSE06-D3 against r²SCAN+rVV10": {"on_each_member's_sign": {"agree": 5, "disagree": 0}, "on_each_pair's_order": {"agree": 10, "disagree": 0}, "mean_difference": 0.008, "mean_absolute_difference_as_percent_of_the_mean_size": 3.1, "mean_absolute_difference_in_changes_between_members_as_percent_of_their_mean_size": 8.7}, "ωB97M-V against r²SCAN+rVV10": {"on_each_member's_sign": {"agree": 5, "disagree": 0}, "on_each_pair's_order": {"agree": 9, "disagree": 0, "too_close_to_tell": 1}, "mean_difference": -0.108, "mean_absolute_difference_as_percent_of_the_mean_size": 9.3, "mean_absolute_difference_in_changes_between_members_as_percent_of_their_mean_size": 16.0}}}]}